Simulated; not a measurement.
{"formula": "FrTl4Br5", "space_group": "Immm", "property": "Bader charges", "method": {"name": "r²SCAN+rVV10, with Bader's analysis of the density", "program": "our DFT code", "known_error": "In our tests on over 100 crystals, our DFT code's and VASP's mean charges of an element differed by 0.01 e in the median, and by about 0.3 e at most, in perchlorates, where our DFT code's match a calculation with all the electrons."}, "notes": ["Sites are numbered by element in the order of the structure's list, and are given only where an element's atoms differ by 0.05 e or more.", "A Bader charge is not an oxidation state: in a salt it's usually smaller, and in an alloy it also counts how the atoms share the space.", "Our own script averages the atoms' charges, and gives any maximum of the density on a bond between two like atoms of a non-metal or metalloid to those atoms.", "The values leave out spin–orbit coupling.", "The remaining notes are on the crystal's structure and ground state.", "Nearly all the compounds of Fr from which the hull is built are copies of like elements' compounds, so a missing competing phase is likelier than usual.", "Without spin–orbit coupling, the gap in r²SCAN+rVV10 of a halide of Tl or Pb is typically about 10% too narrow.", "With spin–orbit coupling a gap in r²SCAN+rVV10 is usually too narrow, so it needn't be nearer the real one than the gap without."], "values": {"mean_charges_e": {"Fr": 0.83, "Tl": 0.67, "Br": -0.71}, "charges_of_unlike_sites_e": {"Br1": -0.74, "Br2": -0.72, "Br3": -0.68}, "mean_basin_volumes_Å3": {"Fr": 43.0, "Tl": 34.0, "Br": 41.0}}, "structure": {"cell": {"a": 4.734, "b": 6.795, "c": 23.975}, "sites": [["Fr", "2a", 0, 0, 0], ["Tl", "4i", 0, 0, 0.2072], ["Tl", "4i", 0, 0, 0.3985], ["Br", "2d", 0.5, 0, 0.5], ["Br", "4j", 0.5, 0, 0.1144], ["Br", "4j", 0.5, 0, 0.3055]], "relaxed_in": "r²SCAN+rVV10", "starting_structure": "a guess, made by putting other elements into another crystal's structure, with its cell estimated from like compounds, by learned potentials and a fit to DFT's volumes"}, "ground_state": {"method": "r²SCAN+rVV10", "program": "our DFT code", "energy_above_hull_meV_per_atom": 52, "magnetic_order": "none"}, "run_times": {"this_property": ["Our DFT code, r²SCAN+rVV10 single point with Bader charges (10 atoms, 96 k-points): 81 s on 4 vCPUs (Intel Xeon)."]}}